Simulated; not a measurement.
{"material": "Fddd RuAl₂(101) on Pmc2₁ AlGaN₂(100) [wurtzite (11-20)]", "family": "junctions of semiconductors and insulators", "design": {"substrate": "AlGaN2", "film": "RuAl2", "fit": 1}, "method": "One abrupt interface between two stoichiometric slabs in vacuum, at 0 K, with the film strained to the substrate. Indices are on the axes of each space group's standard setting. Each crystal was relaxed beforehand in r²SCAN+rVV10 in VASP. The learned potential PET-MAD ranked its faces and endings, and with D3 chose the arrangement, and but for magnetic metals and some other magnets set the film's thinning and inner displacements and each slab's far face, which DFT holds as they are. r²SCAN+rVV10 in our DFT code (PAW, 480 eV, dipole correction) relaxed up to 6 Å on each side of the interface, and the same atoms of each slab alone, for up to three pairs of endings. The values are those of the pair with the highest work of separation less the cost of its two cuts, which is the potential's less what the bare slabs gain in DFT. Band edges are those of the unstrained bulk crystals in HSE06, plus any spin–orbit shift from r²SCAN in VASP, lined up by the atoms' potentials in each slab's middle, and followed to the interface along any field there.", "check_against_measurements": {"summary": "The valence offsets were compared with published measurements on 103 pairs, whatever face was measured, and the conduction offsets on 40, many of them derived from measured gaps. They were 0.91 and 0.93 eV off (root mean square). Half of the valence offsets were within 0.38 eV, but 19 missed by over 1 eV, and the worst by 3.9 eV. Sorted afterwards, those with a face that is said to be made neutral by a partly filled plane, or with a warning of a field, did no better than predicting no change, and those with a gap of over 6 eV were about 1.2 eV off. The work and the dipole are unchecked. About a fifth of the library was added after this comparison: most of its magnets, ordered alloys and semimetals, every crystal of over 24 atoms, and those with Pr, Nd or a noble gas.", "properties": {"valence offset": {"bar": "missed, with a mean error in a change of 0.92 eV, against a bar of 0.35 and 1.76 for predicting no change", "least_change_taken_as_resolved": "0.95 eV"}, "conduction offset": {"bar": "missed, with a mean error in a change of 0.70 eV, against a bar of 0.35 and 1.42 for predicting no change", "least_change_taken_as_resolved": "0.95 eV"}}}, "warnings": ["Under this face, AlGaN₂'s ordered cell has planes with unlike shares of Ga and Al, where a random alloy's are alike. So its bare levels and the values belong to this ordering and ending, and needn't be the alloy's.", "AlGaN₂ is a small ordered cell, which stands for a crystal whose mixed atoms are usually disordered. Its gap and band edges may differ from a random one's by a few tenths of an eV.", "Nothing tests how far the two crystals would react in time, or whether this interface could be grown. Other faces, endings or oxygen contents can give very different values."], "caution": "Some of these results are doubtful; see the notes after them.", "substrate": {"formula": "AlGaN2", "space_group": "Pmc2_1", "lattice_lengths_A": [3.141, 5.435, 5.088], "face": "(100)", "cells_in_the_ending": 1, "outer_planes_before_relaxing": "Ga₂N₂, Al₂N₂ at 1.6 Å", "on_the_relaxed_bare_face": "each element's outermost atom lies at a depth of 0.0 Å for N, 0.2 Å for Ga and 1.5 Å for Al", "hse06_gap_eV": 4.39, "r2scan_rvv10_gap_without_spin_orbit_coupling_eV": 3.55, "spin_orbit_coupling_included": true, "bare_ionisation_energy_eV": 6.97, "bare_electron_affinity_eV": 2.58}, "film": {"formula": "RuAl2", "space_group": "Fddd", "lattice_lengths_A": [4.699, 7.963, 8.772], "face": "(101)", "cells_in_the_ending": 1, "outer_planes_before_relaxing": "Ru₂Al₄, Ru₂Al₄ at 2.1 Å", "on_the_relaxed_bare_face": "each element's outermost atom lies at a depth of 0.0 Å for Al and 0.3 Å for Ru", "note": "The lattice lengths are the unstrained crystal's, and the bare levels the strained film's.", "hse06_gap_eV": 0.59, "r2scan_rvv10_gap_without_spin_orbit_coupling_eV": 0.18, "spin_orbit_coupling_included": true, "bare_ionisation_energy_eV": 4.65, "bare_electron_affinity_eV": 4.06}, "fit": "2 cells of RuAl₂(101) on 3 of AlGaN₂(100), with [10-1] along [001], in 83.0 Å² and 276 atoms; the film is strained by +2.4% and +2.2% in the plane and −0.9% along its normal", "values": {"valence_offset_eV": 2.35, "conduction_offset_eV": -1.44, "work_of_separation_J_per_m2": 2.49, "shortest_distance_across_A": 1.86, "interface_dipole_eV": 0.03, "alignment": "straddling (type I), with the lower conduction edge in RuAl₂ and the higher valence edge in RuAl₂"}, "standard_errors": {}, "definitions": {"valence_offset_eV": "The film's valence edge less the substrate's.", "conduction_offset_eV": "The film's conduction edge less the substrate's.", "work_of_separation_J_per_m2": "The energy to part the interface into two relaxed slabs, with the film still strained.", "shortest_distance_across_A": "The shortest distance between an atom of the substrate and one of the film.", "interface_dipole_eV": "How far joining raises the film's levels against the substrate's, from where a common vacuum level puts them."}, "search": ["the learned potential PET-MAD, with D3's dispersion, relaxed 32 placings of 2 pairs of endings, and has a work of separation of 2.76 J/m² for this one", "AlGaN₂ ends, before relaxing and in one cell of its face, in Ga₂N₂, Al₂N₂ at 1.6 Å", "RuAl₂ ends, before relaxing and in one cell of its face, in Ru₂Al₄, Ru₂Al₄ at 2.1 Å", "AlGaN₂'s indices are on its ordered cell's axes, and its (100) is the (11-20) face of its parent wurtzite"], "other_endings": ["in the same DFT with AlGaN₂ ending in Al₂N₂, Ga₂N₂ at 1.6 Å, which ranks 0.16 J/m² behind: valence offset +2.61 eV, conduction offset −1.19 eV, dipole +0.57 eV and work of separation 2.33 J/m², with a bare ionisation energy of 6.69 eV for AlGaN₂ and Al–N nearest across (its joined cell's furthest atom, of Al, moved 0.55 Å; less sure, for a field in a slab, next to no gap in the joined cell and states deep in a bare slab's gap)"], "bonding": "shortest distance across 1.86 Å (Al–N, the film's atom first); contacts within 1.17 times their covalent radii and 0.7 Å of both atoms' shortest: Al–N 4.8 per nm² at 1.86–1.90 Å, Ru–N 2.4 per nm² at 2.26 Å, Al–Ga 4.8 per nm² at 2.49–2.63 Å, Ru–Ga 4.8 per nm² at 2.53–2.76 Å", "structure": {"cell_A": [[5.088, 0.0, 0.0], [0.0, 16.305, 0.0], [0.0, 0.0, 53.76]], "symbols": "Al Al N N Ga Ga N N Al Al N N Ga Ga N N Al Al N N Ga Ga N N Al Al N N Ga Ga N N Al Al N N Ga Ga N N Al Al N N Ga Ga N N Al Al N N Ga Ga N N Al Al N N Ga Ga N N Al Al N N Ga Ga N N Al Al N N Ga Ga N N Al Al N N Ga Ga N N Al Al N N Ga Ga N N Al Al N N Ga Ga N N Al Al N N Ga Ga N N Al Al N N Ga Ga N N Al Al N N Ga Ga N N Al Al N N Ga Ga N N Al Al N N Ga Ga N N Ru Ru Al Al Al Al Ru Ru Al Al Al Al Ru Ru Al Al Al Al Ru Ru Al Al Al Al Ru Ru Al Al Al Al Ru Ru Al Al Al Al Ru Ru Al Al Al Al Ru Ru Al Al Al Al Ru Ru Al Al Al Al Ru Ru Al Al Al Al Ru Ru Al Al Al Al Ru Ru Al Al Al Al Ru Ru Al Al Al Al Ru Ru Al Al Al Al Ru Ru Al Al Al Al Ru Ru Al Al Al Al Ru Ru Al Al Al Al Ru Ru Al Al Al Al Ru Ru Al Al Al Al Ru Ru Al Al Al Al Ru Ru Al Al Al Al Ru Ru Al Al Al Al", "substrate_atoms": 144, "positions_from_the_learned_potential_A": [[2.45, 3.44, 7.09], [4.99, 1.99, 7.09], [0.69, 3.59, 6.88], [3.23, 1.84, 6.88], [0.01, 4.53, 8.4], [2.55, 0.9, 8.39], [3.14, 4.5, 8.45], [0.6, 0.94, 8.45], [2.55, 3.61, 10.04], [0.0, 1.82, 10.04], [0.65, 3.59, 10.01], [3.19, 1.84, 10.01], [0.0, 4.52, 11.59], [2.55, 0.91, 11.59], [3.13, 4.49, 11.59], [0.59, 0.94, 11.59], [2.54, 3.62, 13.16], [5.09, 1.82, 13.16], [0.66, 3.58, 13.16], [3.2, 1.85, 13.16], [5.09, 4.52, 14.73], [2.54, 0.92, 14.73], [3.12, 4.49, 14.73], [0.58, 0.94, 14.73], [2.54, 3.62, 16.3], [5.09, 1.82, 16.3], [0.66, 3.58, 16.3], [3.2, 1.85, 16.3], [5.09, 4.52, 17.87], [2.54, 0.92, 17.87], [3.12, 4.49, 17.87], [0.58, 0.94, 17.87], [2.55, 3.61, 19.42], [0.0, 1.82, 19.42], [0.66, 3.59, 19.43], [3.2, 1.85, 19.43], [0.01, 4.54, 20.98], [2.55, 0.9, 20.98], [3.15, 4.51, 20.96], [0.6, 0.93, 20.96], [2.58, 3.61, 22.5], [0.04, 1.82, 22.5], [0.7, 3.57, 22.52], [3.25, 1.86, 22.52], [0.1, 4.41, 24.14], [2.64, 1.03, 24.14], [3.22, 4.53, 23.98], [0.67, 0.91, 23.98], [2.45, 8.88, 7.09], [4.99, 7.43, 7.09], [0.69, 9.03, 6.88], [3.23, 7.28, 6.88], [0.01, 9.97, 8.4], [2.55, 6.33, 8.39], [3.14, 9.93, 8.45], [0.6, 6.37, 8.45], [2.55, 9.05, 10.04], [0.0, 7.25, 10.04], [0.65, 9.03, 10.01], [3.19, 7.28, 10.01], [0.0, 9.96, 11.59], [2.55, 6.35, 11.59], [3.13, 9.93, 11.59], [0.59, 6.38, 11.59], [2.54, 9.05, 13.16], [5.09, 7.25, 13.16], [0.66, 9.02, 13.16], [3.2, 7.29, 13.16], [5.09, 9.95, 14.73], [2.54, 6.35, 14.73], [3.12, 9.93, 14.73], [0.58, 6.38, 14.73], [2.54, 9.05, 16.3], [5.09, 7.25, 16.3], [0.66, 9.02, 16.3], [3.2, 7.29, 16.3], [5.09, 9.95, 17.87], [2.54, 6.35, 17.87], [3.12, 9.93, 17.87], [0.58, 6.38, 17.87], [2.54, 9.06, 19.44], [5.08, 7.25, 19.44], [0.64, 9.02, 19.45], [3.19, 7.3, 19.43], [5.06, 9.95, 21.01], [2.54, 6.35, 20.99], [3.1, 9.93, 21.03], [0.58, 6.39, 21.02], [2.5, 9.03, 22.59], [5.08, 7.24, 22.61], [0.62, 9.0, 22.62], [3.19, 7.3, 22.56], [4.96, 10.03, 24.05], [2.58, 6.33, 24.09], [3.08, 9.94, 24.09], [0.6, 6.36, 24.15], [2.45, 14.31, 7.09], [4.99, 12.86, 7.09], [0.69, 14.46, 6.88], [3.23, 12.71, 6.88], [0.01, 15.4, 8.4], [2.55, 11.77, 8.39], [3.14, 15.37, 8.45], [0.6, 11.81, 8.45], [2.55, 14.48, 10.04], [0.0, 12.69, 10.04], [0.65, 14.46, 10.01], [3.19, 12.71, 10.01], [0.0, 15.39, 11.59], [2.55, 11.78, 11.59], [3.13, 15.36, 11.59], [0.59, 11.81, 11.59], [2.54, 14.49, 13.16], [5.09, 12.69, 13.16], [0.66, 14.45, 13.16], [3.2, 12.72, 13.16], [5.09, 15.39, 14.73], [2.54, 11.79, 14.73], [3.12, 15.36, 14.73], [0.58, 11.81, 14.73], [2.54, 14.49, 16.3], [5.09, 12.69, 16.3], [0.66, 14.45, 16.3], [3.2, 12.72, 16.3], [5.09, 15.39, 17.87], [2.54, 11.79, 17.87], [3.12, 15.36, 17.87], [0.58, 11.81, 17.87], [2.54, 14.49, 19.44], [5.08, 12.68, 19.44], [0.65, 14.44, 19.44], [3.19, 12.72, 19.45], [5.09, 15.39, 20.99], [2.52, 11.79, 21.01], [3.13, 15.35, 21.02], [0.56, 11.81, 21.03], [2.53, 14.5, 22.61], [5.05, 12.71, 22.6], [0.65, 14.45, 22.56], [3.17, 12.74, 22.62], [0.03, 15.41, 24.09], [2.42, 11.71, 24.06], [3.14, 15.38, 24.15], [0.54, 11.8, 24.09], [4.4, 1.71, 46.58], [1.85, 3.74, 46.58], [4.38, 4.29, 46.88], [1.84, 1.15, 46.88], [4.5, 7.34, 46.77], [1.96, 6.26, 46.78], [3.31, 5.79, 44.68], [0.77, 7.81, 44.68], [3.26, 0.33, 44.75], [0.72, 5.12, 44.75], [3.32, 3.08, 44.7], [0.78, 2.37, 44.69], [2.17, 1.7, 42.64], [4.71, 3.75, 42.64], [2.16, 4.38, 42.67], [4.7, 1.07, 42.67], [2.2, 7.14, 42.67], [4.74, 6.46, 42.67], [1.03, 5.77, 40.61], [3.57, 7.83, 40.61], [1.03, 0.29, 40.61], [3.58, 5.16, 40.61], [1.03, 3.07, 40.61], [3.57, 2.37, 40.61], [4.98, 1.7, 38.56], [2.44, 3.75, 38.56], [4.98, 4.37, 38.56], [2.44, 1.08, 38.56], [4.98, 7.15, 38.56], [2.44, 6.45, 38.56], [3.85, 5.77, 36.51], [1.31, 7.83, 36.5], [3.85, 0.29, 36.51], [1.31, 5.16, 36.51], [3.85, 3.07, 36.51], [1.31, 2.37, 36.51], [2.71, 1.7, 34.46], [0.17, 3.75, 34.45], [2.71, 4.37, 34.45], [0.17, 1.08, 34.45], [2.71, 7.15, 34.45], [0.17, 6.45, 34.45], [1.58, 5.77, 32.4], [4.12, 7.83, 32.4], [1.58, 0.29, 32.4], [4.12, 5.16, 32.4], [1.58, 3.07, 32.4], [4.12, 2.37, 32.4], [0.43, 1.67, 30.42], [2.97, 3.77, 30.42], [0.45, 4.37, 30.27], [2.99, 1.08, 30.27], [0.41, 7.13, 30.33], [2.95, 6.44, 30.34], [4.36, 5.87, 28.31], [1.85, 7.88, 28.32], [4.46, 0.27, 28.13], [1.92, 5.18, 28.13], [4.13, 3.12, 28.34], [1.59, 2.33, 28.34], [3.1, 1.67, 26.55], [0.55, 3.77, 26.55], [3.0, 3.98, 25.74], [0.45, 1.47, 25.74], [3.18, 7.29, 26.33], [0.58, 6.21, 26.03], [4.4, 9.86, 46.58], [1.85, 11.89, 46.58], [4.38, 12.45, 46.88], [1.84, 9.31, 46.88], [4.5, 15.49, 46.77], [1.96, 14.41, 46.78], [3.31, 13.94, 44.68], [0.77, 15.96, 44.68], [3.26, 8.48, 44.75], [0.72, 13.27, 44.75], [3.32, 11.23, 44.7], [0.78, 10.52, 44.69], [2.17, 9.85, 42.64], [4.71, 11.9, 42.64], [2.16, 12.53, 42.67], [4.7, 9.22, 42.67], [2.2, 15.3, 42.67], [4.74, 14.61, 42.67], [1.03, 13.93, 40.61], [3.57, 15.98, 40.61], [1.03, 8.44, 40.61], [3.58, 13.31, 40.61], [1.03, 11.23, 40.61], [3.57, 10.53, 40.61], [4.98, 9.85, 38.56], [2.44, 11.9, 38.56], [4.98, 12.52, 38.56], [2.44, 9.23, 38.56], [4.98, 15.3, 38.56], [2.44, 14.6, 38.56], [3.85, 13.93, 36.51], [1.31, 15.98, 36.5], [3.85, 8.44, 36.51], [1.31, 13.31, 36.51], [3.85, 11.23, 36.51], [1.31, 10.53, 36.51], [2.71, 9.85, 34.46], [0.17, 11.9, 34.45], [2.71, 12.52, 34.45], [0.17, 9.23, 34.45], [2.71, 15.3, 34.45], [0.17, 14.6, 34.45], [1.58, 13.93, 32.4], [4.12, 15.98, 32.4], [1.58, 8.44, 32.4], [4.12, 13.31, 32.4], [1.58, 11.23, 32.4], [4.12, 10.53, 32.4], [0.46, 9.85, 30.37], [3.0, 11.9, 30.37], [0.45, 12.53, 30.37], [3.0, 9.22, 30.37], [0.4, 15.31, 30.34], [2.96, 14.62, 30.34], [4.4, 13.87, 28.32], [1.81, 15.88, 28.31], [4.41, 8.46, 28.31], [1.86, 13.29, 28.31], [4.51, 11.17, 28.33], [1.97, 10.59, 28.33], [3.36, 9.84, 26.29], [0.81, 11.91, 26.29], [3.39, 12.48, 26.39], [0.85, 9.28, 26.39], [3.13, 15.54, 26.03], [0.64, 14.47, 26.34]], "relaxed_positions_A": [[2.45, 3.44, 7.09], [4.99, 1.99, 7.09], [0.69, 3.59, 6.88], [3.23, 1.84, 6.88], [0.01, 4.53, 8.4], [2.55, 0.9, 8.39], [3.14, 4.5, 8.45], [0.6, 0.94, 8.45], [2.55, 3.61, 10.04], [0.0, 1.82, 10.04], [0.65, 3.59, 10.01], [3.19, 1.84, 10.01], [0.0, 4.52, 11.59], [2.55, 0.91, 11.59], [3.13, 4.49, 11.59], [0.59, 0.94, 11.59], [2.54, 3.62, 13.16], [5.09, 1.82, 13.16], [0.66, 3.58, 13.16], [3.2, 1.85, 13.16], [5.09, 4.52, 14.73], [2.54, 0.92, 14.73], [3.12, 4.49, 14.73], [0.58, 0.94, 14.73], [2.54, 3.62, 16.3], [5.09, 1.82, 16.3], [0.66, 3.58, 16.3], [3.2, 1.85, 16.3], [5.09, 4.52, 17.87], [2.54, 0.92, 17.87], [3.12, 4.49, 17.87], [0.58, 0.94, 17.87], [2.55, 3.61, 19.43], [0.01, 1.82, 19.43], [0.66, 3.59, 19.43], [3.21, 1.85, 19.43], [0.02, 4.53, 21.0], [2.56, 0.9, 21.0], [3.15, 4.5, 20.97], [0.61, 0.93, 20.97], [2.59, 3.62, 22.52], [0.05, 1.82, 22.52], [0.72, 3.57, 22.53], [3.26, 1.87, 22.53], [0.11, 4.39, 24.17], [2.65, 1.05, 24.17], [3.23, 4.52, 24.02], [0.68, 0.92, 24.02], [2.45, 8.88, 7.09], [4.99, 7.43, 7.09], [0.69, 9.03, 6.88], [3.23, 7.28, 6.88], [0.01, 9.97, 8.4], [2.55, 6.33, 8.39], [3.14, 9.93, 8.45], [0.6, 6.37, 8.45], [2.55, 9.05, 10.04], [0.0, 7.25, 10.04], [0.65, 9.03, 10.01], [3.19, 7.28, 10.01], [0.0, 9.96, 11.59], [2.55, 6.35, 11.59], [3.13, 9.93, 11.59], [0.59, 6.38, 11.59], [2.54, 9.05, 13.16], [5.09, 7.25, 13.16], [0.66, 9.02, 13.16], [3.2, 7.29, 13.16], [5.09, 9.95, 14.73], [2.54, 6.35, 14.73], [3.12, 9.93, 14.73], [0.58, 6.38, 14.73], [2.54, 9.05, 16.3], [5.09, 7.25, 16.3], [0.66, 9.02, 16.3], [3.2, 7.29, 16.3], [5.09, 9.95, 17.87], [2.54, 6.35, 17.87], [3.12, 9.93, 17.87], [0.58, 6.38, 17.87], [2.54, 9.06, 19.44], [5.09, 7.25, 19.45], [0.65, 9.02, 19.45], [3.2, 7.29, 19.44], [5.07, 9.95, 21.02], [2.55, 6.34, 21.0], [3.11, 9.93, 21.02], [0.59, 6.38, 21.02], [2.52, 9.03, 22.59], [5.09, 7.23, 22.63], [0.64, 8.99, 22.6], [3.21, 7.29, 22.56], [4.98, 10.01, 24.07], [2.62, 6.34, 24.12], [3.11, 9.97, 24.05], [0.63, 6.34, 24.17], [2.45, 14.31, 7.09], [4.99, 12.86, 7.09], [0.69, 14.46, 6.88], [3.23, 12.71, 6.88], [0.01, 15.4, 8.4], [2.55, 11.77, 8.39], [3.14, 15.37, 8.45], [0.6, 11.81, 8.45], [2.55, 14.48, 10.04], [0.0, 12.69, 10.04], [0.65, 14.46, 10.01], [3.19, 12.71, 10.01], [0.0, 15.39, 11.59], [2.55, 11.78, 11.59], [3.13, 15.36, 11.59], [0.59, 11.81, 11.59], [2.54, 14.49, 13.16], [5.09, 12.69, 13.16], [0.66, 14.45, 13.16], [3.2, 12.72, 13.16], [5.09, 15.39, 14.73], [2.54, 11.79, 14.73], [3.12, 15.36, 14.73], [0.58, 11.81, 14.73], [2.54, 14.49, 16.3], [5.09, 12.69, 16.3], [0.66, 14.45, 16.3], [3.2, 12.72, 16.3], [5.09, 15.39, 17.87], [2.54, 11.79, 17.87], [3.12, 15.36, 17.87], [0.58, 11.81, 17.87], [2.55, 14.49, 19.45], [5.08, 12.68, 19.44], [0.65, 14.45, 19.44], [3.19, 12.72, 19.45], [5.09, 15.4, 21.0], [2.52, 11.79, 21.02], [3.14, 15.36, 21.02], [0.56, 11.81, 21.02], [2.55, 14.51, 22.63], [5.06, 12.71, 22.59], [0.67, 14.45, 22.56], [3.18, 12.75, 22.6], [0.07, 15.4, 24.12], [2.44, 11.73, 24.07], [3.18, 15.4, 24.17], [0.57, 11.77, 24.05], [4.33, 1.7, 46.58], [1.78, 3.73, 46.58], [4.31, 4.29, 46.88], [1.77, 1.15, 46.88], [4.43, 7.34, 46.77], [1.89, 6.26, 46.77], [3.25, 5.79, 44.68], [0.7, 7.8, 44.67], [3.19, 0.33, 44.75], [0.65, 5.11, 44.75], [3.25, 3.08, 44.69], [0.71, 2.36, 44.69], [2.1, 1.7, 42.64], [4.64, 3.74, 42.64], [2.09, 4.38, 42.67], [4.64, 1.06, 42.67], [2.13, 7.14, 42.67], [4.68, 6.45, 42.67], [0.96, 5.77, 40.61], [3.51, 7.82, 40.61], [0.96, 0.29, 40.61], [3.51, 5.15, 40.61], [0.96, 3.07, 40.61], [3.51, 2.37, 40.61], [4.92, 1.7, 38.56], [2.37, 3.75, 38.55], [4.91, 4.36, 38.56], [2.37, 1.08, 38.56], [4.92, 7.15, 38.56], [2.37, 6.45, 38.56], [3.78, 5.77, 36.5], [1.24, 7.82, 36.5], [3.78, 0.29, 36.5], [1.24, 5.15, 36.5], [3.78, 3.07, 36.5], [1.24, 2.37, 36.5], [2.65, 1.7, 34.45], [0.1, 3.75, 34.45], [2.65, 4.36, 34.45], [0.1, 1.08, 34.45], [2.65, 7.15, 34.45], [0.1, 6.45, 34.45], [1.51, 5.77, 32.4], [4.06, 7.82, 32.39], [1.51, 0.29, 32.4], [4.06, 5.15, 32.4], [1.51, 3.07, 32.4], [4.06, 2.37, 32.4], [0.36, 1.67, 30.41], [2.9, 3.77, 30.41], [0.38, 4.36, 30.27], [2.93, 1.08, 30.27], [0.36, 7.13, 30.34], [2.91, 6.45, 30.35], [4.33, 5.87, 28.3], [1.82, 7.87, 28.33], [4.44, 0.23, 28.16], [1.9, 5.21, 28.16], [4.02, 3.14, 28.34], [1.48, 2.3, 28.34], [3.04, 1.61, 26.61], [0.5, 3.83, 26.61], [2.91, 3.9, 25.74], [0.37, 1.54, 25.74], [3.15, 7.3, 26.36], [0.57, 6.26, 26.06], [4.33, 9.85, 46.58], [1.78, 11.89, 46.58], [4.31, 12.44, 46.88], [1.77, 9.3, 46.88], [4.43, 15.49, 46.77], [1.89, 14.41, 46.77], [3.25, 13.94, 44.68], [0.7, 15.95, 44.67], [3.19, 8.48, 44.75], [0.65, 13.27, 44.75], [3.25, 11.23, 44.69], [0.71, 10.52, 44.69], [2.1, 9.85, 42.64], [4.64, 11.9, 42.64], [2.09, 12.53, 42.67], [4.64, 9.22, 42.67], [2.13, 15.29, 42.67], [4.68, 14.61, 42.67], [0.96, 13.92, 40.61], [3.51, 15.97, 40.61], [0.96, 8.44, 40.61], [3.51, 13.31, 40.61], [0.96, 11.22, 40.61], [3.51, 10.52, 40.61], [4.92, 9.85, 38.56], [2.37, 11.9, 38.55], [4.91, 12.51, 38.56], [2.37, 9.23, 38.56], [4.92, 15.3, 38.56], [2.37, 14.6, 38.56], [3.78, 13.92, 36.5], [1.24, 15.97, 36.5], [3.78, 8.44, 36.5], [1.24, 13.31, 36.5], [3.78, 11.22, 36.5], [1.24, 10.52, 36.5], [2.65, 9.85, 34.45], [0.1, 11.9, 34.45], [2.65, 12.51, 34.45], [0.1, 9.23, 34.45], [2.65, 15.3, 34.45], [0.1, 14.6, 34.45], [1.51, 13.92, 32.4], [4.06, 15.97, 32.39], [1.51, 8.44, 32.4], [4.06, 13.31, 32.4], [1.51, 11.22, 32.4], [4.06, 10.52, 32.4], [0.41, 9.86, 30.36], [2.96, 11.89, 30.36], [0.41, 12.53, 30.38], [2.95, 9.22, 30.38], [0.36, 15.3, 30.35], [2.91, 14.62, 30.35], [4.36, 13.87, 28.33], [1.78, 15.87, 28.3], [4.38, 8.47, 28.33], [1.83, 13.27, 28.33], [4.49, 11.16, 28.34], [1.95, 10.58, 28.34], [3.37, 9.82, 26.3], [0.82, 11.92, 26.3], [3.39, 12.49, 26.4], [0.85, 9.25, 26.4], [3.11, 15.48, 26.06], [0.61, 14.44, 26.36]], "largest_force_eV_per_A": 0.078}, "notes_on_the_results": {"warnings": ["Alone, the slab of RuAl₂ has states deep in its gap, as a face that isn't fully reconstructed does. Its bare levels, the dipole and the work may therefore be far from a real surface's, and so may the line-up where the crystals hardly bond.", "The joined cell has next to no gap in r²SCAN, so the offsets depend on how the states there are filled."]}, "run_times": ["structure search with the learned potential PET-MAD and D3 (276 atoms): 855 s on 16 vCPUs (AMD EPYC).", "r²SCAN+rVV10 potentials and edges of a bulk crystal in our DFT code, 2 runs (6 to 8 atoms): 5 to 6 s each on 16 vCPUs (AMD EPYC).", "HSE06 band edges of a bulk crystal in our DFT code, 2 runs (6 to 8 atoms): 7 to 12 s each on 16 vCPUs (AMD EPYC, Intel Xeon).", "r²SCAN+rVV10 relaxation of a slab in our DFT code, 5 runs (132 to 276 atoms): 153 to 1,511 s each on 16 vCPUs (AMD EPYC).", "r²SCAN+rVV10 single point of a slab in our DFT code, 5 runs (132 to 276 atoms): 70 to 401 s each on 16 vCPUs (AMD EPYC, Intel Xeon)."]}